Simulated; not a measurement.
{"material": "I23 Bi₁₂GeO₂₀(100) on F-43m SiC(100)", "family": "junctions of semiconductors and insulators", "design": {"substrate": "SiC", "film": "Bi12GeO20", "fit": 1}, "method": "One abrupt interface between two stoichiometric slabs in vacuum, at 0 K, with the film strained to the substrate. Indices are on the axes of each space group's standard setting. Each crystal was relaxed beforehand in r²SCAN+rVV10 in VASP. The learned potential PET-MAD ranked its faces and endings, and with D3 chose the arrangement, and but for magnetic metals and some other magnets set the film's thinning and inner displacements and each slab's far face, which DFT holds as they are. r²SCAN+rVV10 in our DFT code (PAW, 480 eV, dipole correction) relaxed up to 6 Å on each side of the interface, and the same atoms of each slab alone, for up to three pairs of endings. The values are those of the pair with the highest work of separation less the cost of its two cuts, which is the potential's less what the bare slabs gain in DFT. That pair's bare substrate is then looked up in a table, made once beforehand, of the slabs that this library's calculations relaxed for the same cut of that face. The lowest in the same cell and on the same k-mesh is taken, unless one on another mesh, or in a smaller cell that tiles this one, is clearly lower. Any with more paired anions is passed over. The table's slab is run as it stands, in this cell and on this k-mesh, and here it's 0.13 J/m² lower than the search's own. So the work of separation, the substrate's bare levels and the dipole are that slab's. The bare film is the search's own, and may not be its lowest. The field that carries the joined cell's band edges to the interface is still fitted with the search's own slab. Band edges are those of the unstrained bulk crystals in HSE06, plus any spin–orbit shift, lined up by the atoms' potentials in each slab's middle, and followed to the interface along any field there. The spin–orbit shifts of Bi₁₂GeO₂₀ are HSE06's own, on that build. They're how far the whole zone's edges move, against the mean potential, when the coupling is turned on.", "check_against_measurements": {"summary": "The valence offsets were compared with published measurements on 103 pairs, whatever face was measured, and the conduction offsets on 40, many of them derived from measured gaps. They were 0.91 and 0.93 eV off (root mean square). Half of the valence offsets were within 0.38 eV, but 19 missed by over 1 eV, and the worst by 3.9 eV. Sorted afterwards, those with a face that is said to be made neutral by a partly filled plane, or with a warning of a field, did no better than predicting no change, and those with a gap of over 6 eV were about 1.2 eV off. The work and the dipole are unchecked. About a fifth of the library was added after this comparison: most of its magnets, ordered alloys and semimetals, every crystal of over 24 atoms, and those with Pr, Nd or a noble gas.", "properties": {"valence offset": {"bar": "missed, with a mean error in a change of 0.92 eV, against a bar of 0.35 and 1.76 for predicting no change", "least_change_taken_as_resolved": "0.95 eV"}, "conduction offset": {"bar": "missed, with a mean error in a change of 0.70 eV, against a bar of 0.35 and 1.42 for predicting no change", "least_change_taken_as_resolved": "0.95 eV"}}}, "known_limit": "Our DFT code often warns that a k-mesh, which is shifted off Γ, lacks the crystal's symmetry. For 107 bulk crystals with that warning, the HSE06 gaps were within 0.1 eV of VASP's. Its effect on the slabs is untested.", "warnings": ["Only those faces of Bi₁₂GeO₂₀ that have small cells were tried, so it may have one of lower energy.", "Nothing tests how far the two crystals would react in time, or whether this interface could be grown. Other faces, endings or oxygen contents can give very different values."], "caution": "Some of these results are doubtful; see the notes after them.", "substrate": {"formula": "SiC", "space_group": "F-43m", "lattice_lengths_A": [4.35, 4.35, 4.35], "face": "(100)", "cells_in_the_ending": 2, "outer_planes_before_relaxing": "Si, C₂ at 1.1 Å, Si₂ at 2.2 Å", "on_the_relaxed_bare_face": "each element's outermost atom lies at a depth of 0.0 Å for Si and 1.4 Å for C", "hse06_gap_eV": 2.22, "r2scan_rvv10_gap_without_spin_orbit_coupling_eV": 1.68, "spin_orbit_coupling_included": false, "bare_ionisation_energy_eV": null, "bare_electron_affinity_eV": null}, "film": {"formula": "Bi12GeO20", "space_group": "I23", "lattice_lengths_A": [10.113, 10.113, 10.113], "face": "(100)", "cells_in_the_ending": 1, "outer_planes_before_relaxing": "O₂, Bi₄O₂ at 0.5 Å, O₄ at 1.2 Å, Bi₄O₂ at 1.8 Å", "on_the_relaxed_bare_face": "each element's outermost atom lies at a depth of 0.0 Å for Bi, 0.3 Å for O and 3.9 Å for Ge", "note": "The lattice lengths are the unstrained crystal's, and the bare levels the strained film's.", "hse06_gap_eV": 3.22, "r2scan_rvv10_gap_without_spin_orbit_coupling_eV": 2.82, "spin_orbit_coupling_included": true, "bare_ionisation_energy_eV": 5.63, "bare_electron_affinity_eV": 2.41}, "fit": "1 cell of Bi₁₂GeO₂₀(100) on 10 of SiC(100), with [001] along [02-1], in 94.6 Å² and 312 atoms; the film is strained by −3.8% and −3.8% in the plane and +2.2% along its normal", "values": {"valence_offset_eV": -1.35, "conduction_offset_eV": -0.36, "work_of_separation_J_per_m2": null, "shortest_distance_across_A": 1.58, "interface_dipole_eV": null, "alignment": "staggered (type II), with the lower conduction edge in Bi₁₂GeO₂₀ and the higher valence edge in SiC"}, "standard_errors": {}, "definitions": {"valence_offset_eV": "The film's valence edge less the substrate's.", "conduction_offset_eV": "The film's conduction edge less the substrate's.", "work_of_separation_J_per_m2": "The energy to part the interface into two relaxed slabs, with the film still strained.", "shortest_distance_across_A": "The shortest distance between an atom of the substrate and one of the film.", "interface_dipole_eV": "How far joining raises the film's levels against the substrate's, from where a common vacuum level puts them."}, "search": ["SiC(100) is made neutral by a partly filled outer plane, and ends, before relaxing and in 2 cells of its face, in Si, C₂ at 1.1 Å, Si₂ at 2.2 Å", "Bi₁₂GeO₂₀ ends, before relaxing and in one cell of its face, in O₂, Bi₄O₂ at 0.5 Å, O₄ at 1.2 Å, Bi₄O₂ at 1.8 Å", "Bi₁₂GeO₂₀ is chiral, and the search may have laid it in either hand"], "other_endings": null, "bonding": "shortest distance across 1.58 Å (O–Si, the film's atom first); contacts within 1.17 times their covalent radii and 0.7 Å of both atoms' shortest: O–Si 5.3 per nm² at 1.58–1.63 Å, Bi–C 4.2 per nm² at 2.26–2.32 Å", "structure": {"cell_A": [[-3.076, 9.228, 0.0], [-9.228, -3.076, 0.0], [0.0, 0.0, 56.0]], "symbols": "Si C C Si Si C C Si Si C C Si Si C C Si Si C C Si Si C C Si Si C C Si Si C C Si Si C C Si Si C C Si Si C C Si Si C C Si Si C C Si Si C C Si Si C C Si Si C C Si Si C C Si Si C C Si Si C C Si Si C C Si Si C C Si Si C C Si Si C C Si Si C C Si Si C C Si Si C C Si Si C C Si Si C C Si Si C C Si Si C C Si Si C C Si Si C C Si Si C C Si Si C C Si Si C C Si Si C C Si Si C C Si Si C C Si Si C C Si Si C C Si Si C C Si Si C C Si Si C C Si Si C C Si Si C C Si O O Bi Bi O O Ge O O Bi Bi O O O O Bi Bi Bi Bi O O O O O O O O Bi Bi Bi Bi O O O O Bi Bi O O Ge O O Bi Bi O O O O Bi Bi Bi Bi O O O O O O O O Bi Bi Bi Bi O O O O Bi Bi O O Ge O O Bi Bi O O O O Bi Bi Bi Bi O O O O O O O O Bi Bi Bi Bi O O O O Bi Bi O O Ge O O Bi Bi O O O O Bi Bi Bi Bi O O O O O O O O Bi Bi Bi Bi O O", "substrate_atoms": 180, "positions_from_the_learned_potential_A": [[-7.7, 4.62, 7.12], [-7.69, 3.75, 8.76], [-4.61, 2.41, 8.77], [-9.23, 3.08, 9.7], [-6.15, 3.08, 9.7], [-6.07, 4.62, 10.81], [-6.23, 1.54, 10.81], [-7.69, 4.62, 11.87], [-7.69, 1.54, 11.94], [-7.69, 3.09, 12.99], [-4.61, 3.06, 12.99], [-9.23, 3.08, 14.08], [-6.15, 3.08, 14.08], [-6.15, 4.61, 15.16], [-6.15, 1.54, 15.16], [-7.69, 4.61, 16.25], [-7.69, 1.54, 16.25], [-7.69, 3.08, 17.34], [-4.61, 3.08, 17.34], [-9.23, 3.08, 18.43], [-6.15, 3.08, 18.43], [-6.15, 4.61, 19.51], [-6.15, 1.54, 19.51], [-7.69, 4.61, 20.6], [-7.69, 1.54, 20.6], [-7.69, 3.07, 21.69], [-4.63, 3.08, 21.67], [-9.23, 3.07, 22.78], [-6.15, 3.07, 22.78], [-6.16, 4.61, 23.87], [-6.13, 1.52, 23.87], [-7.7, 4.65, 24.97], [-7.64, 1.48, 24.99], [-7.61, 3.08, 26.03], [-4.56, 3.07, 25.96], [-6.05, 3.09, 26.9], [-7.7, -1.53, 7.12], [-7.69, -2.41, 8.76], [-7.69, 5.49, 8.77], [-9.23, -3.07, 9.7], [-9.23, 6.15, 9.7], [-6.07, -1.54, 10.81], [-9.31, 4.62, 10.81], [-7.69, -1.54, 11.87], [-10.77, 4.62, 11.94], [-10.77, 6.17, 12.99], [-7.69, 6.14, 12.99], [-12.3, 6.15, 14.08], [-9.23, 6.15, 14.08], [-6.15, -1.54, 15.16], [-9.23, 4.61, 15.16], [-7.69, -1.54, 16.25], [-10.77, 4.61, 16.25], [-10.77, 6.15, 17.34], [-7.69, 6.15, 17.34], [-3.08, 9.23, 18.43], [-9.23, 6.15, 18.43], [-6.15, -1.54, 19.51], [-9.23, 4.61, 19.51], [-7.69, -1.54, 20.6], [-10.77, 4.61, 20.6], [-10.77, 6.15, 21.69], [-7.7, 6.14, 21.68], [-0.0, 0.0, 22.79], [-9.23, 6.16, 22.8], [-6.14, -1.52, 23.89], [-9.24, 4.59, 23.86], [-7.67, -1.54, 25.05], [-10.8, 4.65, 24.97], [-10.74, 6.12, 26.06], [-7.82, 6.15, 26.02], [-9.26, 6.15, 27.08], [-1.55, 4.62, 7.12], [-1.54, 3.75, 8.76], [-7.69, -0.66, 8.77], [-3.08, 3.08, 9.7], [-9.23, 0.0, 9.7], [-9.15, 1.54, 10.81], [-9.31, -1.54, 10.81], [-10.77, 1.54, 11.87], [-1.54, 1.54, 11.94], [-1.54, 3.09, 12.99], [-7.69, -0.01, 12.99], [-3.08, 3.08, 14.08], [-9.23, 0.0, 14.08], [-9.23, 1.54, 15.16], [-9.23, -1.54, 15.16], [-1.54, 4.61, 16.25], [-1.54, 1.54, 16.25], [-1.54, 3.08, 17.34], [-7.69, -0.0, 17.34], [-3.08, 3.08, 18.43], [-9.23, -0.0, 18.43], [-9.23, 1.54, 19.51], [-9.23, -1.54, 19.51], [-10.77, 1.54, 20.6], [-1.54, 1.54, 20.6], [-1.52, 3.08, 21.67], [-7.69, -0.0, 21.69], [-3.07, 3.1, 22.72], [-9.22, -0.01, 22.8], [-9.21, 1.54, 23.88], [-9.23, -1.56, 23.9], [-1.57, 4.62, 24.91], [-1.59, 1.53, 24.92], [-1.51, 3.08, 25.96], [-7.66, 0.0, 26.08], [-9.21, 0.04, 26.95], [-4.62, 7.7, 7.12], [-4.61, 6.82, 8.76], [-10.77, 2.41, 8.77], [-6.15, 6.16, 9.7], [-3.08, 6.15, 9.7], [-2.99, 7.69, 10.81], [-3.16, 4.62, 10.81], [-4.61, 7.69, 11.87], [-4.61, 4.62, 11.94], [-4.61, 6.17, 12.99], [-10.77, 3.06, 12.99], [-6.15, 6.15, 14.08], [-3.08, 6.15, 14.08], [-3.08, 7.69, 15.16], [-3.08, 4.61, 15.16], [-4.61, 7.69, 16.25], [-4.61, 4.61, 16.25], [-4.61, 6.15, 17.34], [-10.77, 3.08, 17.34], [-6.15, 6.15, 18.43], [-3.08, 6.15, 18.43], [-3.08, 7.69, 19.51], [-3.08, 4.61, 19.51], [-4.61, 7.69, 20.6], [-4.61, 4.61, 20.6], [-4.61, 6.15, 21.67], [-10.77, 3.08, 21.69], [-6.16, 6.12, 22.74], [-3.09, 6.18, 22.78], [-3.12, 7.72, 23.89], [-3.08, 4.62, 23.82], [-4.72, 7.65, 24.98], [-4.6, 4.66, 24.95], [-4.61, 6.14, 26.02], [-10.86, 3.06, 25.99], [-3.15, 6.35, 26.98], [-4.62, 1.55, 7.12], [-4.61, 0.67, 8.76], [-4.61, 8.57, 8.77], [-6.15, 0.0, 9.7], [-3.08, 0.0, 9.7], [-2.99, 1.54, 10.81], [-6.23, 7.69, 10.81], [-4.61, 1.54, 11.87], [-4.61, -1.54, 11.94], [-4.61, 0.02, 12.99], [-1.54, -0.01, 12.99], [-6.15, 0.0, 14.08], [-3.08, 0.0, 14.08], [-3.08, 1.54, 15.16], [-6.15, 7.69, 15.16], [-4.61, 1.54, 16.25], [-7.69, 7.69, 16.25], [-4.61, 0.0, 17.34], [-1.54, 0.0, 17.34], [-6.15, -0.0, 18.43], [-3.08, -0.0, 18.43], [-3.08, 1.54, 19.51], [-6.15, 7.69, 19.51], [-4.61, 1.54, 20.6], [-7.69, 7.69, 20.6], [-4.62, -0.0, 21.67], [-1.53, -0.0, 21.67], [-6.15, -0.01, 22.78], [-3.07, -0.02, 22.75], [-3.05, 1.58, 23.74], [-6.17, 7.63, 23.79], [-4.53, 1.55, 24.87], [-7.64, 7.66, 24.97], [-4.16, 0.02, 25.86], [-2.05, -0.01, 25.93], [-3.18, 0.14, 27.36], [-2.81, 7.43, 48.88], [-9.5, 2.77, 48.88], [-8.2, 5.92, 47.58], [-4.11, 4.28, 47.58], [-1.68, 0.38, 47.91], [-7.56, 0.59, 47.9], [-10.77, 3.56, 48.02], [-2.68, 2.86, 47.42], [-6.55, -1.88, 47.42], [-7.5, 2.59, 48.03], [-4.81, 7.6, 48.02], [-10.0, 4.72, 46.91], [-2.31, 5.48, 46.9], [-5.49, 2.76, 46.65], [-6.82, 7.44, 46.65], [-9.69, 0.58, 46.24], [-8.77, -2.68, 46.24], [-3.03, 1.13, 46.26], [-6.2, -0.16, 46.25], [-8.28, 2.43, 46.02], [-4.03, 7.78, 46.02], [-7.64, 5.05, 45.63], [-4.68, 5.15, 45.64], [-8.03, -0.56, 45.3], [-1.2, 1.54, 45.3], [-5.69, -1.73, 44.63], [-3.55, 2.71, 44.64], [-3.14, 6.29, 44.68], [-9.18, 3.91, 44.68], [-6.76, 6.85, 44.6], [-5.56, 3.35, 44.6], [-11.38, 5.78, 44.27], [-10.16, 1.34, 44.27], [-5.91, 1.16, 43.82], [-3.33, -0.18, 43.82], [-2.18, 3.06, 43.0], [-7.06, -2.08, 42.99], [-7.98, 3.13, 42.97], [-4.33, 7.08, 42.97], [-4.62, 0.49, 42.83], [-8.8, 5.59, 42.69], [-3.51, 4.62, 42.68], [-1.13, -0.1, 42.66], [-8.11, 1.08, 42.66], [-3.97, 1.75, 41.78], [-5.27, -0.77, 41.78], [-11.59, 5.75, 41.44], [-9.95, 1.38, 41.43], [-6.63, 6.79, 41.02], [-5.69, 3.42, 41.01], [-9.23, 4.23, 40.98], [-3.08, 5.97, 40.98], [-2.18, -0.72, 40.82], [-7.06, 1.7, 40.82], [-1.27, 1.73, 40.32], [-7.97, -0.75, 40.32], [-4.97, 5.62, 40.16], [-7.35, 4.58, 40.17], [-2.77, 4.21, 39.67], [-9.55, 5.99, 39.67], [-6.25, 0.11, 39.51], [-2.99, 0.87, 39.51], [-9.87, 0.58, 39.47], [-8.6, -2.68, 39.48], [-5.27, 2.73, 39.06], [-7.05, 7.47, 39.06], [-2.83, 7.23, 38.7], [-9.48, 2.97, 38.7], [-8.33, 6.13, 37.83], [-3.99, 4.07, 37.83], [-1.83, 0.05, 37.8], [-7.41, 0.92, 37.8], [-10.77, 3.56, 37.66], [-2.65, 2.51, 37.52], [-6.59, -1.54, 37.51], [-7.28, 2.97, 37.49], [-5.04, 7.23, 37.49], [-10.12, 4.82, 36.62], [-2.19, 5.38, 36.62], [-5.44, 2.68, 36.27], [-6.87, 7.53, 36.26], [-9.71, 0.64, 35.85], [-8.76, -2.74, 35.85], [-3.08, 1.16, 35.81], [-6.16, -0.18, 35.81], [-8.33, 2.36, 35.65], [-3.98, 7.85, 35.65], [-7.42, 4.8, 35.15], [-4.89, 5.4, 35.15], [-8.04, -0.53, 35.0], [-1.2, 1.51, 35.0], [-5.84, -1.94, 34.5], [-3.4, 2.91, 34.5], [-3.18, 6.26, 34.34], [-9.14, 3.95, 34.34], [-6.8, 6.74, 34.31], [-5.52, 3.47, 34.31], [-11.35, 5.84, 33.91], [-10.21, 1.38, 33.94], [-5.88, 1.02, 33.41], [-3.27, -0.12, 33.11], [-2.26, 3.14, 32.6], [-7.09, -1.96, 32.7], [-8.14, 3.22, 32.42], [-4.26, 7.16, 32.58], [-4.61, 0.67, 32.27], [-8.67, 5.81, 32.37], [-3.63, 4.69, 32.43], [-1.03, -0.01, 32.35], [-8.44, 1.13, 31.95], [-4.02, 2.07, 31.41], [-5.2, -0.51, 31.04], [-11.25, 5.71, 31.2], [-10.37, 1.55, 31.11], [-6.26, 7.29, 30.26], [-5.86, 3.64, 30.54], [-9.18, 4.49, 30.82], [-3.0, 6.11, 30.83], [-1.56, -0.42, 30.32], [-7.26, 1.74, 30.28], [-9.6, -0.77, 28.28], [-7.93, -1.0, 30.31], [-4.81, 5.54, 29.9], [-7.39, 5.04, 29.91], [-2.82, 6.92, 28.42], [-9.46, 6.72, 28.58], [-6.43, -0.02, 29.26], [-2.98, 2.93, 27.7], [-9.26, 2.99, 27.58], [-8.77, -2.69, 29.14], [-5.8, 2.96, 28.45], [-3.56, -1.01, 28.42]], "relaxed_positions_A": [[-7.7, 4.62, 7.12], [-7.69, 3.75, 8.76], [-4.61, 2.41, 8.77], [-9.23, 3.08, 9.7], [-6.15, 3.08, 9.7], [-6.07, 4.62, 10.81], [-6.23, 1.54, 10.81], [-7.69, 4.62, 11.87], [-7.69, 1.54, 11.94], [-7.69, 3.09, 12.99], [-4.61, 3.06, 12.99], [-9.23, 3.08, 14.08], [-6.15, 3.08, 14.08], [-6.15, 4.61, 15.16], [-6.15, 1.54, 15.16], [-7.69, 4.61, 16.25], [-7.69, 1.54, 16.25], [-7.69, 3.08, 17.34], [-4.61, 3.08, 17.34], [-9.23, 3.08, 18.43], [-6.15, 3.08, 18.43], [-6.15, 4.61, 19.51], [-6.15, 1.54, 19.51], [-7.69, 4.61, 20.6], [-7.69, 1.54, 20.6], [-7.68, 3.07, 21.69], [-4.62, 3.09, 21.68], [-9.23, 3.05, 22.75], [-6.15, 3.09, 22.79], [-6.17, 4.64, 23.9], [-6.11, 1.55, 23.86], [-7.76, 4.64, 24.95], [-7.63, 1.52, 24.95], [-7.63, 3.11, 26.04], [-4.57, 3.06, 26.01], [-6.09, 3.07, 26.92], [-7.7, -1.53, 7.12], [-7.69, -2.41, 8.76], [-7.69, 5.49, 8.77], [-9.23, -3.07, 9.7], [-9.23, 6.15, 9.7], [-6.07, -1.54, 10.81], [-9.31, 4.62, 10.81], [-7.69, -1.54, 11.87], [-10.77, 4.62, 11.94], [-10.77, 6.17, 12.99], [-7.69, 6.14, 12.99], [-12.3, 6.15, 14.08], [-9.23, 6.15, 14.08], [-6.15, -1.54, 15.16], [-9.23, 4.61, 15.16], [-7.69, -1.54, 16.25], [-10.77, 4.61, 16.25], [-10.77, 6.15, 17.34], [-7.69, 6.15, 17.34], [-3.08, 9.23, 18.43], [-9.23, 6.15, 18.43], [-6.15, -1.54, 19.51], [-9.23, 4.61, 19.51], [-7.69, -1.54, 20.6], [-10.77, 4.61, 20.6], [-10.77, 6.16, 21.7], [-7.7, 6.14, 21.68], [-0.0, 0.0, 22.81], [-9.23, 6.16, 22.77], [-6.12, -1.48, 23.82], [-9.24, 4.56, 23.8], [-7.57, -1.49, 25.0], [-10.73, 4.62, 24.94], [-10.18, 6.14, 25.91], [-8.35, 6.17, 25.96], [-9.32, 5.8, 27.48], [-1.55, 4.62, 7.12], [-1.54, 3.75, 8.76], [-7.69, -0.66, 8.77], [-3.08, 3.08, 9.7], [-9.23, 0.0, 9.7], [-9.15, 1.54, 10.81], [-9.31, -1.54, 10.81], [-10.77, 1.54, 11.87], [-1.54, 1.54, 11.94], [-1.54, 3.09, 12.99], [-7.69, -0.01, 12.99], [-3.08, 3.08, 14.08], [-9.23, 0.0, 14.08], [-9.23, 1.54, 15.16], [-9.23, -1.54, 15.16], [-1.54, 4.61, 16.25], [-1.54, 1.54, 16.25], [-1.54, 3.08, 17.34], [-7.69, 0.0, 17.34], [-3.08, 3.08, 18.43], [-9.23, 0.0, 18.43], [-9.23, 1.54, 19.51], [-9.23, -1.54, 19.51], [-10.77, 1.54, 20.6], [-1.54, 1.54, 20.6], [-1.51, 3.08, 21.69], [-7.69, 0.0, 21.7], [-3.06, 3.11, 22.74], [-9.22, -0.01, 22.82], [-9.22, 1.55, 23.89], [-9.2, -1.58, 23.96], [-1.55, 4.62, 24.96], [-1.59, 1.52, 24.96], [-1.45, 3.06, 26.06], [-7.55, 0.06, 26.03], [-9.07, -0.02, 26.9], [-4.62, 7.7, 7.12], [-4.61, 6.82, 8.76], [-10.77, 2.41, 8.77], [-6.15, 6.16, 9.7], [-3.08, 6.15, 9.7], [-2.99, 7.69, 10.81], [-3.16, 4.62, 10.81], [-4.61, 7.69, 11.87], [-4.61, 4.62, 11.94], [-4.61, 6.17, 12.99], [-10.77, 3.06, 12.99], [-6.15, 6.15, 14.08], [-3.08, 6.15, 14.08], [-3.08, 7.69, 15.16], [-3.08, 4.61, 15.16], [-4.61, 7.69, 16.25], [-4.61, 4.61, 16.25], [-4.61, 6.15, 17.34], [-10.77, 3.08, 17.34], [-6.15, 6.15, 18.43], [-3.08, 6.15, 18.43], [-3.08, 7.69, 19.51], [-3.08, 4.61, 19.51], [-4.61, 7.69, 20.6], [-4.61, 4.61, 20.6], [-4.61, 6.15, 21.69], [-10.78, 3.08, 21.69], [-6.16, 6.13, 22.75], [-3.08, 6.17, 22.81], [-3.11, 7.73, 23.95], [-3.08, 4.61, 23.87], [-4.75, 7.64, 25.02], [-4.61, 4.67, 24.99], [-4.68, 6.13, 26.1], [-10.87, 3.08, 26.05], [-3.19, 6.36, 27.03], [-4.62, 1.55, 7.12], [-4.61, 0.67, 8.76], [-4.61, 8.57, 8.77], [-6.15, 0.0, 9.7], [-3.08, 0.0, 9.7], [-2.99, 1.54, 10.81], [-6.23, 7.69, 10.81], [-4.61, 1.54, 11.87], [-4.61, -1.54, 11.94], [-4.61, 0.02, 12.99], [-1.54, -0.01, 12.99], [-6.15, 0.0, 14.08], [-3.08, 0.0, 14.08], [-3.08, 1.54, 15.16], [-6.15, 7.69, 15.16], [-4.61, 1.54, 16.25], [-7.69, 7.69, 16.25], [-4.61, 0.0, 17.34], [-1.54, 0.0, 17.34], [-6.15, 0.0, 18.43], [-3.08, 0.0, 18.43], [-3.08, 1.54, 19.51], [-6.15, 7.69, 19.51], [-4.61, 1.54, 20.6], [-7.69, 7.69, 20.6], [-4.6, 0.01, 21.68], [-1.53, -0.0, 21.7], [-6.14, 0.02, 22.75], [-3.07, -0.01, 22.77], [-3.04, 1.6, 23.78], [-6.19, 7.62, 23.83], [-4.52, 1.55, 24.89], [-7.71, 7.69, 24.98], [-4.02, 0.02, 25.85], [-2.2, -0.0, 25.93], [-3.22, 0.17, 27.45], [-2.91, 7.36, 49.01], [-9.6, 2.7, 49.01], [-8.3, 5.85, 47.72], [-4.21, 4.21, 47.72], [-1.78, 0.31, 48.04], [-7.66, 0.52, 48.03], [-10.87, 3.49, 48.15], [-2.78, 2.79, 47.55], [-6.65, -1.95, 47.55], [-7.6, 2.53, 48.16], [-4.91, 7.54, 48.16], [-10.1, 4.65, 47.04], [-2.41, 5.42, 47.04], [-5.58, 2.7, 46.79], [-6.92, 7.37, 46.79], [-9.79, 0.51, 46.38], [-8.87, -2.75, 46.38], [-3.13, 1.06, 46.39], [-6.3, -0.22, 46.39], [-8.38, 2.36, 46.16], [-4.12, 7.71, 46.15], [-7.74, 4.98, 45.77], [-4.78, 5.09, 45.77], [-8.13, -0.63, 45.43], [-1.3, 1.47, 45.43], [-5.79, -1.8, 44.77], [-3.65, 2.64, 44.77], [-3.23, 6.22, 44.81], [-9.27, 3.85, 44.81], [-6.86, 6.79, 44.74], [-5.65, 3.28, 44.74], [-11.47, 5.72, 44.41], [-10.26, 1.28, 44.4], [-6.0, 1.09, 43.96], [-3.43, -0.25, 43.95], [-2.27, 2.99, 43.13], [-7.16, -2.15, 43.13], [-8.08, 3.06, 43.11], [-4.43, 7.01, 43.11], [-4.72, 0.42, 42.96], [-8.9, 5.52, 42.82], [-3.61, 4.55, 42.82], [-1.22, -0.17, 42.8], [-8.21, 1.01, 42.8], [-4.07, 1.68, 41.92], [-5.36, -0.84, 41.92], [-11.69, 5.68, 41.57], [-10.05, 1.31, 41.57], [-6.73, 6.72, 41.15], [-5.78, 3.35, 41.15], [-9.33, 4.17, 41.12], [-3.18, 5.9, 41.12], [-2.28, -0.79, 40.95], [-7.15, 1.63, 40.95], [-1.37, 1.66, 40.45], [-8.07, -0.82, 40.45], [-5.06, 5.55, 40.3], [-7.45, 4.52, 40.3], [-2.86, 4.15, 39.81], [-9.65, 5.92, 39.81], [-6.35, 0.04, 39.64], [-3.08, 0.8, 39.64], [-9.97, 0.52, 39.61], [-8.69, -2.75, 39.61], [-5.36, 2.66, 39.19], [-7.15, 7.41, 39.19], [-2.93, 7.17, 38.84], [-9.58, 2.9, 38.84], [-8.43, 6.07, 37.96], [-4.08, 4.0, 37.96], [-1.93, -0.02, 37.94], [-7.5, 0.86, 37.94], [-10.87, 3.5, 37.79], [-2.75, 2.44, 37.65], [-6.69, -1.6, 37.65], [-7.38, 2.91, 37.63], [-5.13, 7.16, 37.63], [-10.22, 4.76, 36.75], [-2.29, 5.31, 36.75], [-5.54, 2.61, 36.4], [-6.97, 7.46, 36.4], [-9.8, 0.57, 35.98], [-8.86, -2.8, 35.98], [-3.18, 1.09, 35.95], [-6.26, -0.25, 35.95], [-8.43, 2.29, 35.78], [-4.08, 7.78, 35.78], [-7.52, 4.74, 35.28], [-4.99, 5.33, 35.28], [-8.14, -0.6, 35.13], [-1.3, 1.44, 35.13], [-5.94, -2.01, 34.64], [-3.49, 2.85, 34.64], [-3.27, 6.19, 34.47], [-9.24, 3.88, 34.47], [-6.89, 6.67, 34.44], [-5.62, 3.4, 34.44], [-11.45, 5.74, 34.06], [-10.32, 1.31, 34.1], [-5.96, 0.95, 33.65], [-3.38, -0.19, 33.29], [-2.38, 3.08, 32.72], [-7.19, -2.04, 32.84], [-8.2, 3.18, 32.59], [-4.36, 7.08, 32.72], [-4.75, 0.57, 32.43], [-8.79, 5.73, 32.48], [-3.75, 4.63, 32.54], [-1.19, -0.08, 32.58], [-8.53, 1.09, 32.2], [-4.16, 1.98, 31.6], [-5.42, -0.6, 31.27], [-11.41, 5.51, 31.3], [-10.45, 1.53, 31.33], [-6.44, 7.27, 30.34], [-5.91, 3.57, 30.52], [-9.25, 4.39, 30.93], [-3.13, 6.07, 30.96], [-1.74, -0.46, 30.54], [-7.42, 1.68, 30.45], [-9.07, -0.57, 28.39], [-8.2, -1.13, 30.68], [-4.95, 5.58, 30.0], [-7.47, 4.95, 30.02], [-2.91, 7.06, 28.43], [-9.7, 6.47, 28.91], [-6.84, -0.13, 29.41], [-3.01, 2.98, 27.72], [-9.26, 3.06, 27.64], [-8.99, -2.8, 29.43], [-5.95, 2.86, 28.48], [-3.67, -0.94, 28.53]], "largest_force_eV_per_A": 0.068}, "notes_on_the_results": {"warnings": ["Alone, the slab of SiC has states deep in its gap, as a face that isn't fully reconstructed does. Its bare levels, the dipole and the work may therefore be far from a real surface's, and so may the line-up where the crystals hardly bond.", "In the slab of Bi₁₂GeO₂₀, the elements' potentials have shifted from the bulk's by amounts that differ by 0.30 eV, and their mean places its edges.", "The joined cell has rearranged, moving an atom of Bi in Bi₁₂GeO₂₀ by 3.1 Å, and another search could end elsewhere.", "The crystals have begun to react or mix, and the values include that. These atoms have lost at least half of their shortest bonds to their own crystal, and are bonded to the other: 2 Bi of Bi₁₂GeO₂₀ (from O to C).", "Alone, the slab of SiC has rearranged, moving an atom of Si by 3.5 Å. Its bare levels are that slab's, and the work is measured against it.", "Alone, the slab of Bi₁₂GeO₂₀ has rearranged, moving an atom of O by 1.8 Å. Its bare levels are that slab's, and the work is measured against it.", "The method joins the film to the table's slab again only where under 0.5 J/m² of work is left, so this joined cell is the search's own, and may not be the lowest. A lower one would have a higher work, and could have another line-up and dipole.", "The comparison with measurements had each search's own bare slabs and joined cell, so it doesn't test a work that is found this way.", "The comparison with measurements had no search of the whole zone, and took every spin–orbit shift from r²SCAN, so it doesn't test how the edges of Bi₁₂GeO₂₀ are found here."], "why_null": "Values of bare_ionisation_energy_eV, bare_electron_affinity_eV, interface_dipole_eV, work_of_separation_J_per_m2 and other_endings that aren't known to be sound are left out."}, "run_times": ["structure search with the learned potential PET-MAD and D3 (312 atoms): 1,957 s on 16 vCPUs (AMD EPYC).", "r²SCAN+rVV10 potentials and edges of a bulk crystal in our DFT code, 2 runs (2 to 33 atoms): 6 to 10 s each on 16 vCPUs (AMD EPYC, Intel Xeon).", "HSE06 band edges of a bulk crystal in our DFT code (2 atoms): 8 s on 16 vCPUs (Intel Xeon).", "HSE06 band edges of a bulk crystal in our DFT code (33 atoms): 19 s on 60 vCPUs (AMD EPYC).", "r²SCAN+rVV10 relaxation of a slab in our DFT code, 7 runs (132 to 312 atoms): 86 to 2,008 s each on 16 vCPUs (AMD EPYC, Intel Xeon).", "r²SCAN+rVV10 single point of a slab in our DFT code, 7 runs (132 to 312 atoms): 46 to 423 s each on 16 vCPUs (AMD EPYC, Intel Xeon).", "r²SCAN+rVV10 single point of the table's slab in our DFT code (180 atoms): 37 s on 16 vCPUs (AMD EPYC).", "HSE06 band edges of SiC, at listed points and over the zone, in our DFT code (2 atoms): 7 s on 16 vCPUs (Intel Xeon).", "HSE06 band edges of Bi₁₂GeO₂₀, at listed points and over the zone, in our DFT code (33 atoms): 41 s on 16 vCPUs (AMD EPYC).", "HSE06 band edges of Bi₁₂GeO₂₀ over the zone, without and with spin–orbit coupling, each started from r²SCAN, in our DFT code (33 atoms): 782 s on 16 vCPUs (Intel Xeon)."]}